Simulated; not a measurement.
{"material": "Pnna GeAsSe(001) on Pna2₁ ZnSiN₂(010)", "family": "junctions of semiconductors and insulators", "design": {"substrate": "ZnSiN2", "film": "GeAsSe", "fit": 1}, "method": "One abrupt interface between two stoichiometric slabs in vacuum, at 0 K, with the film strained to the substrate. Indices are on the axes of each space group's standard setting. Each crystal was relaxed beforehand in r²SCAN+rVV10 in VASP. The learned potential PET-MAD ranked its faces and endings, and with D3 chose the arrangement, and but for magnetic metals and some other magnets set the film's thinning and inner displacements and each slab's far face, which DFT holds as they are. r²SCAN+rVV10 in our DFT code (PAW, 480 eV, dipole correction) relaxed up to 6 Å on each side of the interface, and the same atoms of each slab alone, for up to three pairs of endings. The values are those of the pair with the highest work of separation less the cost of its two cuts, which is the potential's less what the bare slabs gain in DFT. Band edges are those of the unstrained bulk crystals in HSE06, plus any spin–orbit shift from r²SCAN in VASP, lined up by the atoms' potentials in each slab's middle, and followed to the interface along any field there.", "check_against_measurements": {"summary": "The valence offsets were compared with published measurements on 103 pairs, whatever face was measured, and the conduction offsets on 40, many of them derived from measured gaps. They were 0.91 and 0.93 eV off (root mean square). Half of the valence offsets were within 0.38 eV, but 19 missed by over 1 eV, and the worst by 3.9 eV. Sorted afterwards, those with a face that is said to be made neutral by a partly filled plane, or with a warning of a field, did no better than predicting no change, and those with a gap of over 6 eV were about 1.2 eV off. The work and the dipole are unchecked. About a fifth of the library was added after this comparison: most of its magnets, ordered alloys and semimetals, every crystal of over 24 atoms, and those with Pr, Nd or a noble gas.", "properties": {"valence offset": {"bar": "missed, with a mean error in a change of 0.92 eV, against a bar of 0.35 and 1.76 for predicting no change", "least_change_taken_as_resolved": "0.95 eV"}, "conduction offset": {"bar": "missed, with a mean error in a change of 0.70 eV, against a bar of 0.35 and 1.42 for predicting no change", "least_change_taken_as_resolved": "0.95 eV"}}}, "warnings": ["Nothing tests how far the two crystals would react in time, or whether this interface could be grown. Other faces, endings or oxygen contents can give very different values."], "substrate": {"formula": "ZnSiN2", "space_group": "Pna2_1", "lattice_lengths_A": [5.229, 6.244, 5.019], "face": "(010)", "cells_in_the_ending": 1, "outer_planes_before_relaxing": "ZnSiN, N at 0.3 Å, ZnSiN at 1.7 Å, N at 1.9 Å", "on_the_relaxed_bare_face": "each element's outermost atom lies at a depth of 0.0 Å for N, 0.3 Å for Zn and 0.5 Å for Si", "hse06_gap_eV": 4.88, "r2scan_rvv10_gap_without_spin_orbit_coupling_eV": 3.86, "spin_orbit_coupling_included": true, "bare_ionisation_energy_eV": 7.28, "bare_electron_affinity_eV": 2.4}, "film": {"formula": "GeAsSe", "space_group": "Pnna", "lattice_lengths_A": [5.091, 10.189, 11.843], "face": "(001)", "cells_in_the_ending": 1, "outer_planes_before_relaxing": "As₂Se₂, Ge₃ at 1.6 Å, Ge at 1.8 Å", "on_the_relaxed_bare_face": "each element's outermost atom lies at a depth of 0.0 Å for Se, 0.3 Å for As and 1.5 Å for Ge", "note": "The lattice lengths are the unstrained crystal's, and the bare levels the strained film's.", "hse06_gap_eV": 2.28, "r2scan_rvv10_gap_without_spin_orbit_coupling_eV": 1.83, "spin_orbit_coupling_included": true, "bare_ionisation_energy_eV": 6.05, "bare_electron_affinity_eV": 3.78}, "fit": "1 cell of GeAsSe(001) on 2 of ZnSiN₂(010), with [100] along [001], in 52.5 Å² and 144 atoms; the film is strained by +2.6% and −1.4% in the plane and −0.2% along its normal", "values": {"valence_offset_eV": 0.22, "conduction_offset_eV": -2.38, "work_of_separation_J_per_m2": 0.65, "shortest_distance_across_A": 2.55, "interface_dipole_eV": -1.01, "alignment": "straddling (type I), with the lower conduction edge in GeAsSe and the higher valence edge in GeAsSe"}, "standard_errors": {}, "definitions": {"valence_offset_eV": "The film's valence edge less the substrate's.", "conduction_offset_eV": "The film's conduction edge less the substrate's.", "work_of_separation_J_per_m2": "The energy to part the interface into two relaxed slabs, with the film still strained.", "shortest_distance_across_A": "The shortest distance between an atom of the substrate and one of the film.", "interface_dipole_eV": "How far joining raises the film's levels against the substrate's, from where a common vacuum level puts them."}, "search": ["the learned potential PET-MAD, with D3's dispersion, relaxed 32 placings of 2 pairs of endings, and has a work of separation of 0.68 J/m² for this one", "ZnSiN₂ ends, before relaxing and in one cell of its face, in ZnSiN, N at 0.3 Å, ZnSiN at 1.7 Å, N at 1.9 Å", "GeAsSe ends, before relaxing and in one cell of its face, in As₂Se₂, Ge₃ at 1.6 Å, Ge at 1.8 Å"], "other_endings": ["in the same DFT with ZnSiN₂ ending in another arrangement of the same planes, which ranks 0.08 J/m² behind: valence offset +0.09 eV, conduction offset −2.52 eV, dipole −1.11 eV and work of separation 0.66 J/m², with a bare ionisation energy of 7.25 eV for ZnSiN₂ and Se–Zn nearest across (its joined cell's furthest atom, of Se, moved 0.37 Å)"], "bonding": "shortest distance across 2.55 Å (Se–Zn, the film's atom first); contacts within 1.17 times their covalent radii and 0.7 Å of both atoms' shortest: Se–Zn 1.9 per nm² at 2.55 Å, As–Zn 1.9 per nm² at 2.56 Å, Se–Si 1.9 per nm² at 2.68 Å", "structure": {"cell_A": [[5.019, 0.0, 0.0], [0.0, 10.458, 0.0], [0.0, 0.0, 53.76]], "symbols": "N Si Zn N N Zn Si N N Si Zn N N Zn Si N N Si Zn N N Zn Si N N Si Zn N N Zn Si N N Si Zn N N Zn Si N N Si Zn N N Zn Si N N Si Zn N N Zn Si N N Si Zn N N Zn Si N N Si Zn N N Zn Si N N Si Zn N N Zn Si N N Si Zn N N Zn Si N N Si Zn N N Zn Si N Se Se As As Ge Ge Ge Ge As As Se Se Se Se As As Ge Ge Ge Ge As As Se Se Se Se As As Ge Ge Ge Ge As As Se Se Se Se As As Ge Ge Ge Ge As As Se Se", "substrate_atoms": 96, "positions_from_the_learned_potential_A": [[3.02, 2.12, 6.6], [2.42, 0.68, 7.11], [4.9, 2.08, 6.89], [0.8, 0.33, 7.0], [3.3, 4.92, 8.19], [2.5, 3.09, 8.28], [0.02, 4.84, 8.35], [0.48, 3.18, 8.53], [0.47, 0.56, 9.77], [5.01, 2.24, 9.93], [2.51, 0.45, 9.97], [3.27, 2.33, 10.07], [0.77, 2.91, 11.32], [5.02, 4.79, 11.49], [2.5, 2.99, 11.48], [2.99, 4.67, 11.65], [2.99, 2.05, 12.87], [2.51, 0.38, 13.04], [0.0, 2.18, 13.05], [0.77, 0.29, 13.21], [3.28, 4.94, 14.44], [2.51, 3.05, 14.6], [5.02, 4.85, 14.6], [0.48, 3.18, 14.77], [0.48, 0.56, 16.0], [5.02, 2.23, 16.16], [2.51, 0.44, 16.17], [3.28, 2.32, 16.33], [0.77, 2.91, 17.56], [0.0, 4.79, 17.72], [2.51, 2.99, 17.73], [2.99, 4.67, 17.89], [2.99, 2.05, 19.12], [2.51, 0.38, 19.29], [0.0, 2.18, 19.29], [0.77, 0.3, 19.44], [3.28, 4.93, 20.68], [2.52, 3.05, 20.83], [5.01, 4.85, 20.83], [0.48, 3.17, 21.0], [0.49, 0.56, 22.25], [0.03, 2.22, 22.43], [2.51, 0.46, 22.49], [3.31, 2.3, 22.59], [0.82, 2.94, 23.77], [4.96, 4.77, 23.86], [2.47, 3.25, 23.74], [3.02, 4.77, 24.08], [3.02, 7.35, 6.6], [2.42, 5.9, 7.11], [4.9, 7.31, 6.89], [0.8, 5.56, 7.0], [3.3, 10.15, 8.19], [2.5, 8.32, 8.28], [0.02, 10.07, 8.35], [0.48, 8.41, 8.53], [0.47, 5.79, 9.77], [5.01, 7.47, 9.93], [2.51, 5.68, 9.97], [3.27, 7.56, 10.07], [0.77, 8.14, 11.32], [5.02, 10.02, 11.49], [2.5, 8.22, 11.48], [2.99, 9.89, 11.65], [2.99, 7.28, 12.87], [2.51, 5.61, 13.04], [0.0, 7.41, 13.05], [0.77, 5.52, 13.21], [3.28, 10.17, 14.44], [2.51, 8.28, 14.6], [5.02, 10.08, 14.6], [0.48, 8.41, 14.77], [0.48, 5.79, 16.0], [5.02, 7.46, 16.16], [2.51, 5.67, 16.17], [3.28, 7.55, 16.33], [0.77, 8.13, 17.56], [0.0, 10.02, 17.72], [2.51, 8.22, 17.73], [2.99, 9.89, 17.89], [2.99, 7.28, 19.12], [2.5, 5.61, 19.29], [5.02, 7.41, 19.29], [0.77, 5.52, 19.43], [3.28, 10.18, 20.69], [2.51, 8.3, 20.81], [5.02, 10.09, 20.85], [0.47, 8.41, 20.98], [0.48, 5.81, 22.21], [0.02, 7.47, 22.4], [2.5, 5.71, 22.43], [3.3, 7.54, 22.56], [0.8, 8.18, 23.74], [4.93, 9.95, 23.99], [2.46, 8.44, 23.74], [3.02, 9.94, 24.13], [0.16, 7.35, 47.16], [3.39, 0.12, 47.16], [0.92, 2.85, 46.86], [2.63, 4.62, 46.86], [4.28, 8.96, 45.7], [2.02, 1.13, 45.48], [1.52, 6.35, 45.48], [4.29, 3.74, 45.25], [0.92, 9.86, 44.1], [2.63, 8.07, 44.1], [0.13, 5.38, 43.8], [3.42, 2.09, 43.8], [0.88, 2.12, 41.18], [2.68, 5.31, 41.18], [0.12, 8.04, 40.95], [3.44, 9.85, 40.96], [1.78, 3.72, 39.69], [4.06, 6.32, 39.53], [4.52, 1.1, 39.52], [1.78, 8.94, 39.36], [0.13, 4.62, 38.09], [3.44, 2.82, 38.09], [0.89, 0.09, 37.87], [2.68, 7.34, 37.87], [0.18, 7.35, 35.27], [3.41, 0.09, 35.27], [0.94, 2.82, 35.05], [2.64, 4.62, 35.05], [4.3, 8.95, 33.78], [2.02, 1.1, 33.62], [1.56, 6.33, 33.61], [4.3, 3.71, 33.45], [0.93, 9.85, 32.18], [2.64, 8.05, 32.18], [0.17, 5.31, 31.96], [3.4, 2.12, 31.97], [0.84, 2.17, 29.36], [2.68, 5.38, 29.36], [0.14, 8.12, 29.01], [3.41, 9.87, 29.02], [1.8, 3.74, 27.9], [4.04, 6.39, 27.69], [4.53, 1.13, 27.66], [1.78, 8.99, 27.41], [0.12, 4.66, 26.37], [3.44, 2.86, 26.29], [1.14, 0.38, 26.04], [2.45, 7.15, 26.03]], "relaxed_positions_A": [[3.02, 2.12, 6.6], [2.42, 0.68, 7.11], [4.9, 2.08, 6.89], [0.8, 0.33, 7.0], [3.3, 4.92, 8.19], [2.5, 3.09, 8.28], [0.02, 4.84, 8.35], [0.48, 3.18, 8.53], [0.47, 0.56, 9.77], [5.01, 2.24, 9.93], [2.51, 0.45, 9.97], [3.27, 2.33, 10.07], [0.77, 2.91, 11.32], [5.02, 4.79, 11.49], [2.5, 2.99, 11.48], [2.99, 4.67, 11.65], [2.99, 2.05, 12.87], [2.51, 0.38, 13.04], [0.0, 2.18, 13.05], [0.77, 0.29, 13.21], [3.28, 4.94, 14.44], [2.51, 3.05, 14.6], [5.02, 4.85, 14.6], [0.48, 3.18, 14.77], [0.48, 0.56, 16.0], [5.02, 2.23, 16.16], [2.51, 0.44, 16.17], [3.28, 2.32, 16.33], [0.77, 2.91, 17.56], [0.0, 4.79, 17.72], [2.51, 2.99, 17.73], [2.99, 4.67, 17.89], [2.99, 2.05, 19.12], [2.51, 0.38, 19.29], [0.0, 2.18, 19.29], [0.77, 0.3, 19.45], [3.28, 4.93, 20.68], [2.51, 3.05, 20.82], [5.01, 4.85, 20.84], [0.47, 3.17, 21.01], [0.48, 0.56, 22.26], [0.03, 2.22, 22.43], [2.5, 0.46, 22.48], [3.31, 2.31, 22.61], [0.81, 2.94, 23.78], [4.95, 4.77, 23.86], [2.46, 3.26, 23.74], [3.01, 4.78, 24.1], [3.02, 7.35, 6.6], [2.42, 5.9, 7.11], [4.9, 7.31, 6.89], [0.8, 5.56, 7.0], [3.3, 10.15, 8.19], [2.5, 8.32, 8.28], [0.02, 10.07, 8.35], [0.48, 8.41, 8.53], [0.47, 5.79, 9.77], [5.01, 7.47, 9.93], [2.51, 5.68, 9.97], [3.27, 7.56, 10.07], [0.77, 8.14, 11.32], [5.02, 10.02, 11.49], [2.5, 8.22, 11.48], [2.99, 9.89, 11.65], [2.99, 7.28, 12.87], [2.51, 5.61, 13.04], [0.0, 7.41, 13.05], [0.77, 5.52, 13.21], [3.28, 10.17, 14.44], [2.51, 8.28, 14.6], [5.02, 10.08, 14.6], [0.48, 8.41, 14.77], [0.48, 5.79, 16.0], [5.02, 7.46, 16.16], [2.51, 5.67, 16.17], [3.28, 7.55, 16.33], [0.77, 8.13, 17.56], [0.0, 10.02, 17.72], [2.51, 8.22, 17.73], [2.99, 9.89, 17.89], [2.99, 7.28, 19.12], [2.51, 5.61, 19.29], [5.02, 7.41, 19.28], [0.77, 5.52, 19.44], [3.28, 10.18, 20.7], [2.51, 8.3, 20.81], [5.01, 10.09, 20.85], [0.47, 8.41, 20.99], [0.48, 5.8, 22.22], [0.01, 7.47, 22.41], [2.5, 5.72, 22.42], [3.3, 7.55, 22.57], [0.79, 8.17, 23.76], [4.93, 9.96, 23.98], [2.45, 8.45, 23.74], [3.01, 9.95, 24.15], [0.16, 7.37, 47.19], [3.39, 0.14, 47.19], [0.92, 2.88, 46.9], [2.63, 4.64, 46.89], [4.28, 8.99, 45.73], [2.02, 1.15, 45.51], [1.52, 6.37, 45.51], [4.29, 3.76, 45.28], [0.92, 9.88, 44.13], [2.63, 8.09, 44.13], [0.13, 5.4, 43.83], [3.42, 2.11, 43.84], [0.88, 2.15, 41.21], [2.68, 5.34, 41.22], [0.12, 8.07, 40.99], [3.44, 9.87, 40.99], [1.78, 3.74, 39.73], [4.06, 6.35, 39.57], [4.52, 1.13, 39.56], [1.78, 8.96, 39.39], [0.13, 4.65, 38.13], [3.44, 2.84, 38.13], [0.89, 0.11, 37.91], [2.68, 7.37, 37.91], [0.18, 7.38, 35.3], [3.41, 0.11, 35.31], [0.94, 2.84, 35.08], [2.64, 4.64, 35.08], [4.3, 8.97, 33.82], [2.02, 1.12, 33.65], [1.56, 6.35, 33.64], [4.3, 3.74, 33.48], [0.93, 9.87, 32.21], [2.64, 8.07, 32.22], [0.17, 5.34, 32.0], [3.4, 2.14, 32.0], [0.87, 2.11, 29.42], [2.68, 5.37, 29.42], [0.14, 8.12, 29.04], [3.42, 9.85, 29.05], [1.8, 3.73, 27.97], [4.05, 6.36, 27.74], [4.55, 1.11, 27.69], [1.79, 8.97, 27.41], [0.13, 4.63, 26.41], [3.44, 2.85, 26.35], [1.14, 0.36, 26.05], [2.47, 7.12, 26.06]], "largest_force_eV_per_A": 0.046}, "run_times": ["structure search with the learned potential PET-MAD and D3 (144 atoms): 457 s on 16 vCPUs (AMD EPYC).", "r²SCAN+rVV10 potentials and edges of a bulk crystal in our DFT code, 2 runs (16 to 24 atoms): 5 to 32 s each on 16 vCPUs (AMD EPYC, Intel Xeon).", "HSE06 band edges of a bulk crystal in our DFT code (16 atoms): 12 s on 16 vCPUs (Intel Xeon).", "HSE06 band edges of a bulk crystal in our DFT code (24 atoms): 33 s on 60 vCPUs (Intel Xeon).", "r²SCAN+rVV10 relaxation of a slab in our DFT code, 5 runs (48 to 144 atoms): 64 to 421 s each on 16 vCPUs (AMD EPYC).", "r²SCAN+rVV10 single point of a slab in our DFT code, 5 runs (48 to 144 atoms): 30 to 135 s each on 16 vCPUs (AMD EPYC, Intel Xeon)."]}